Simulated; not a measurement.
{"formula": "Ba2(Se2O5)(SeO3)", "space_group": "P-1", "property": "Bader charges", "method": {"name": "r²SCAN, with Bader's analysis of the density", "program": "our DFT code", "known_error": "In our tests on over 100 crystals, our DFT code's and VASP's mean charges of an element differed by 0.01 e in the median, and by about 0.3 e at most, in perchlorates, where our DFT code's match a calculation with all the electrons."}, "notes": ["Sites are numbered by element in the order of the structure's list, and are given only where an element's atoms differ by 0.05 e or more.", "A Bader charge is not an oxidation state: in a salt it's usually smaller, and in an alloy it also counts how the atoms share the space.", "Our own script averages the atoms' charges, and gives any maximum of the density on a bond between two like atoms of a non-metal or metalloid to those atoms.", "The remaining notes are on the crystal's structure and ground state.", "The gap in r²SCAN is typically 20 to 30% too narrow, by our tests."], "caution": "The crystal's structure or ground state is in some doubt; see the notes after the results.", "structure": {"cell": {"a": 5.929, "b": 9.004, "c": 9.811, "alpha": 94.48, "beta": 95.78, "gamma": 105.14}, "sites": [["Ba", "2i", 0.1732, 0.3079, 0.0262], ["Ba", "2i", 0.2625, 0.543, 0.6465], ["Se", "2i", 0.1415, 0.1563, 0.3981], ["Se", "2i", 0.3395, 0.945, 0.836], ["Se", "2i", 0.3536, 0.6794, 0.2446], ["O", "2i", -0.1061, 0.0204, 0.2919], ["O", "2i", 0.0192, 0.2875, 0.4653], ["O", "2i", 0.0724, 0.5791, 0.1798], ["O", "2i", 0.2368, 0.7575, 0.855], ["O", "2i", 0.2681, 0.0347, 0.9728], ["O", "2i", 0.3027, 0.2431, 0.2818], ["O", "2i", 0.4001, 0.6173, 0.4001], ["O", "2i", 0.509, 0.5823, 0.1491]], "relaxed_in": "r²SCAN", "starting_structure": "a guess, made by putting other elements into another crystal's structure, and relaxing or resizing it with learned potentials"}, "values": {"mean_charges_e": {"Ba": 1.69, "Se": 2.02, "O": -1.18}, "charges_of_unlike_sites_e": {"O1": -1.08, "O2": -1.18, "O3": -1.22, "O4": -1.18, "O5": -1.16, "O6": -1.19, "O7": -1.2, "O8": -1.23}, "mean_basin_volumes_Å3": {"Ba": 24.9, "Se": 17.6, "O": 17.2}}, "ground_state": {"method": "r²SCAN", "program": "our DFT code", "energy_above_hull_meV_per_atom": 31, "magnetic_order": "none"}, "notes_on_the_results": {"notes": ["The basins leave out 4% of the cell, where the density is under 0.001 electrons per bohr³.", "The remaining notes are on the crystal's structure and ground state.", "The crystal's relaxation moved far from the starting structure."]}, "run_times": {"this_property": ["Our DFT code, r²SCAN single point with Bader charges (26 atoms, 84 k-points): 31 s on 16 vCPUs (AMD EPYC)."]}}